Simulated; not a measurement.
{"subject": "Diffusion of S in place of Ni, with one Ni vacancy, along the Σ5 (210)[001] symmetric tilt boundary of NiAl (CsCl type)", "series": ["Vacancies, alone or with a guest, diffusing along the Σ5 (210)[001] symmetric tilt boundary of NiAl (CsCl type), in which the moving element changes", "Diffusion of S in place of Ni, with one Ni vacancy, along grain boundaries of NiAl (CsCl type), in which the boundary changes"], "method": "Plane-wave PAW r²SCAN, at a cutoff of 480 eV, with no spin–orbit coupling, zero-point energy, tunnelling or entropy. The periodic cell has 176 sites and one defect, 8.6 Å from its images. Its size is fixed, as are the atoms at its second boundary, 14.4 Å away. The perfect crystal's cell has 128 sites, and meshes that are about as dense. A learned potential proposed the defect's forms and the hops between them, some of several atoms at once, within about 4.5 Å of the boundary. An optimiser of ours then relaxed on r²SCAN's forces the forms that might be lowest, and the forms and saddles of the lowest routes, aiming at 0.03 eV/Å, on 5 k-points and with a Gaussian smearing of 0.25 eV. Those runs had no spin. It passed by those of the host's hops that the potential, corrected by the case's DFT results, put about 0.3 eV or more under their route's top. Hops in which atoms pass from site to site in a ring round the cell, or that take an antisite about half its width from the rest of the defect, were left out. Each relaxed hop was traced from end to end, in steps that move no atom by more than about 1 Å, so a short one may have no points but its ends and its top. No frequencies were calculated. Each energy is a single point on 27 k-points, with a search for lower electronic states, extrapolated from a smearing of 0.15 eV. There the program solves a few k-points and interpolates to the rest, and the search's trials take a coarser mesh. The other methods are such single points on r²SCAN's deciding structures, on 27 k-points, scaled to their own volume of NiAl: PBEsol (360 eV, lengths × 0.9993) and RPBE (360 eV, lengths × 1.0186). Lengths, charges and moments are r²SCAN's. A route is a chain of hops that carries S on without end, at least partly along the named direction, and its migration barrier is its highest point over that defect's lowest form. A guest and its vacancy or extra atom travel together, within about half the cell's width, so routes on which they part are left out. Of the host's atoms only Ni was sent from site to site, so forms and routes with antisites weren't sought, though any that turned up count. They could raise or lower the barrier. Each migration barrier counts from the lowest state in its own cell, so where the boundary binds the mover it can have a higher one than the crystal and still carry more.", "known_errors": "In random cases without a gap, a second search, twice as hard and on another potential, changed the easiest direction's value by 0.03 eV on average (2% of the mean value), and by over 0.1 eV in 4 of 32, and the other direction's by 0.02 eV on average (1% of the mean value), and by over 0.1 eV in 3 of 32. In tests, mostly of metals' grain boundaries, a new search in a cell of about twice the area changed the easiest direction's value by 0.15 eV on average (8% of the mean value), and by over 0.1 eV in 7 of 12, and the other direction's by 0.13 eV on average (6% of the mean value), and by over 0.1 eV in 3 of 11. One ordered boundary or interface at 0 K isn't a real one, which is more disordered and has many routes. ", "lab_check": "Too few measurements could be compared to pass or fail our migration barriers in conducting compounds. The mean error of r²SCAN was 1.56 eV for 3 loosely measured activation energies of guests in films of TiN (205% of their size, with all of ours too high). Such measurements disagree widely, and a film may have open gaps between its grains.", "clean_boundary": {"method": "r²SCAN", "crystal": "CsCl type", "sigma": 5, "disorientation_deg": 36.87, "energy_J_m2": 1.189, "excess_volume_A": 0.34, "work_of_separation_J_m2": 3.28, "roomiest_hole_radius_A": 1.98, "roomiest_hole_radius_in_the_bulk_A": 1.6, "repeat_in_coincidence_cells": 1, "found_by": "A search of 932 trials on interatomic potentials, ranked by the learned PET-MAD, varied the grains' slide, the boundary's number of atoms and its repeat, at the crystal's composition. r²SCAN relaxed the lowest candidates, and this is the lowest of those that ended soundly, or the simplest that ties with it."}, "doubts": ["At the boundary a lone Ni vacancy's lowest route passes through antisites in r²SCAN. Those weren't sought systematically beside the guest, so the guest's barrier may be too high, and its values don't compare with that vacancy's.", "Some of these results are doubtful; see the notes after them."], "in_the_perfect_crystal": [{"defect": "S in place of Ni, with one Ni vacancy", "searched": {"PET-MAD": {"starts": 20, "forms": 8, "paths": 120}, "r²SCAN": {"forms": 2, "paths": 4, "further_tops_looked_at": 3}}, "forms": [{"form": "A", "S": {"neighbours_A": {"Al": [2.38, 2.38, 2.38, 2.38]}, "next_atom_beyond_those_A": 2.77, "Voronoi_volume_A3": 13.5, "from_the_nearest_Ni_site_A": 0.43, "Bader_charge_e": -1.9}, "emptiest_Ni_site_before_it_was_emptied": {"neighbours_A": {"Al": [2.48, 2.48, 2.48, 2.48, 2.48, 2.48, 2.48, 2.48], "Ni": [2.86, 2.86, 2.86, 2.86, 2.86, 2.86]}, "next_atom_beyond_those_A": 4.05, "Voronoi_volume_A3": 11.7}, "nearest_atom_to_that_site_now_A": 2.42, "S_to_that_A": 2.44, "over_the_lowest_form_eV": {"r²SCAN": 0.0}}, {"form": "B", "S": {"neighbours_A": {"Al": [2.42, 2.44, 2.54, 2.54, 2.56, 2.57, 2.71, 2.74], "Ni": [2.79, 2.8, 2.92, 2.97, 3.1, 3.11]}, "next_atom_beyond_those_A": 3.83, "Voronoi_volume_A3": 12.8, "from_the_nearest_Ni_site_A": 0.22, "Bader_charge_e": -1.77}, "emptiest_Ni_site_before_it_was_emptied": {"neighbours_A": {"Al": [2.48, 2.48, 2.48, 2.48, 2.48, 2.48, 2.48, 2.48], "Ni": [2.86, 2.86, 2.86, 2.86, 2.86, 2.86]}, "next_atom_beyond_those_A": 4.05, "Voronoi_volume_A3": 11.7}, "nearest_atom_to_that_site_now_A": 2.36, "S_to_that_A": 4.27, "over_the_lowest_form_eV": {"r²SCAN": 0.31}}], "main_hops": [{"hop": 1, "between_forms": ["A", "A"], "atoms_that_move_A": [["S", 2.01]], "S_at_the_top": {"neighbours_A": {"Al": [2.23, 2.23, 2.23, 2.24]}, "next_atom_beyond_those_A": 3.3, "Voronoi_volume_A3": 15.5, "Bader_charge_e": -1.84}, "top_over_its_two_ends_eV": {"r²SCAN": [0.7, 0.7]}, "top_over_the_lowest_form_eV": {"r²SCAN": 0.7}}, {"hop": 2, "between_forms": ["B", "A"], "atoms_that_move_A": [["Ni", 2.94]], "Ni_at_the_top": {"neighbours_A": {"S": [2.22], "Al": [2.23, 2.26, 2.31, 2.35]}, "next_atom_beyond_those_A": 2.95, "Voronoi_volume_A3": 14.7}, "top_over_its_two_ends_eV": {"r²SCAN": [2.37, 2.67]}, "top_over_the_lowest_form_eV": {"r²SCAN": 2.67}}], "lowest_route_in_any_direction": {"hops_in_a_repeat": 7, "repeat_A": 2.86, "highest_hop": 2, "migration_barrier_eV": {"r²SCAN": 2.67, "PBEsol": 2.5, "RPBE": 2.31}}}], "at_the_boundary": [{"defect": "S in place of Ni, with one Ni vacancy", "searched": {"PET-MAD": {"starts": 114, "forms": 145, "paths": 1034}, "r²SCAN": {"forms": 24, "paths": 18, "further_tops_looked_at": 38}}, "forms": [{"form": "A", "S": {"height_A": 0.45, "neighbours_A": {"Ni": [2.27, 2.38], "Al": [2.32, 2.42, 2.57, 2.75]}, "next_atom_beyond_those_A": 3.01, "Voronoi_volume_A3": 14.8, "from_the_nearest_Ni_site_A": 1.05, "Bader_charge_e": -1.57}, "emptiest_Ni_site_before_it_was_emptied": {"height_A": 1.6, "neighbours_A": {"Al": [2.37, 2.37, 2.43, 2.43, 2.44, 2.44], "Ni": [2.48, 2.48, 2.68, 2.76, 2.86, 2.86]}, "next_atom_beyond_those_A": 3.4, "Voronoi_volume_A3": 11.3}, "nearest_atom_to_that_site_now_A": 1.5, "S_to_that_A": 1.5, "over_the_lowest_form_eV": {"r²SCAN": 0.0}}, {"form": "B", "S": {"height_A": 0.0, "neighbours_A": {"Ni": [2.13, 2.34, 2.38], "Al": [2.41, 2.51, 2.52, 2.76]}, "next_atom_beyond_those_A": 2.81, "Voronoi_volume_A3": 12.8, "from_the_nearest_Ni_site_A": 0.58, "Bader_charge_e": -1.45}, "emptiest_Ni_site_before_it_was_emptied": {"height_A": 1.62, "neighbours_A": {"Al": [2.39, 2.42, 2.42, 2.45, 2.45, 2.47, 2.47], "Ni": [2.75, 2.78, 2.86, 2.86, 2.96]}, "next_atom_beyond_those_A": 3.73, "Voronoi_volume_A3": 12.1}, "nearest_atom_to_that_site_now_A": 2.16, "S_to_that_A": 3.95, "over_the_lowest_form_eV": {"r²SCAN": 0.77}}, {"form": "C", "S": {"height_A": 0.97, "neighbours_A": {"Al": [2.22, 2.22, 2.32], "Ni": [2.53]}, "next_atom_beyond_those_A": 2.85, "Voronoi_volume_A3": 14.7, "from_the_nearest_Ni_site_A": 1.09, "Bader_charge_e": -1.81}, "emptiest_Ni_site_before_it_was_emptied": {"height_A": 0.35, "neighbours_A": {"Al": [2.4, 2.4, 2.42, 2.42, 2.57, 2.64], "Ni": [2.48, 2.48, 2.67, 2.86, 2.86, 2.96]}, "next_atom_beyond_those_A": 3.85, "Voronoi_volume_A3": 12.1}, "nearest_atom_to_that_site_now_A": 2.25, "S_to_that_A": 2.92, "over_the_lowest_form_eV": {"r²SCAN": 0.82}}, {"form": "D", "S": {"height_A": 0.86, "neighbours_A": {"Ni": [2.3, 2.35, 2.36, 2.39], "Al": [2.41, 2.64, 2.81]}, "next_atom_beyond_those_A": 3.08, "Voronoi_volume_A3": 14.2, "from_the_nearest_Ni_site_A": 2.21}, "antisites": ["Al on Ni, 2.9 Å from the empty site", "S on Al, 2.4 Å from the empty site"], "element_of_the_empty_site": "Ni", "emptiest_Ni_site_before_it_was_emptied": {"height_A": 1.6, "neighbours_A": {"Al": [2.37, 2.37, 2.43, 2.43, 2.44, 2.44], "Ni": [2.48, 2.48, 2.68, 2.76, 2.86, 2.86]}, "next_atom_beyond_those_A": 3.4, "Voronoi_volume_A3": 11.3}, "nearest_atom_to_that_site_now_A": 0.22, "S_to_that_A": 2.38, "host_atoms_well_off_their_sites": 1, "over_the_lowest_form_eV": {"r²SCAN": 0.86}}, {"form": "E", "S": {"height_A": 1.22, "neighbours_A": {"Al": [2.28, 2.31, 2.49, 2.55, 2.77], "Ni": [2.42]}, "next_atom_beyond_those_A": 2.93, "Voronoi_volume_A3": 14.6, "from_the_nearest_Ni_site_A": 0.72, "Bader_charge_e": -1.79}, "emptiest_Ni_site_before_it_was_emptied": {"height_A": 2.74, "neighbours_A": {"Al": [2.48, 2.48, 2.49, 2.49, 2.51, 2.51, 2.56, 2.56], "Ni": [2.67, 2.78, 2.86, 2.86, 2.87, 2.9]}, "next_atom_beyond_those_A": 3.92, "Voronoi_volume_A3": 11.9}, "nearest_atom_to_that_site_now_A": 2.4, "S_to_that_A": 2.63, "over_the_lowest_form_eV": {"r²SCAN": 0.96}}, {"form": "F", "S": {"height_A": 0.84, "neighbours_A": {"Ni": [2.1, 2.1]}, "next_atom_beyond_those_A": 2.46, "Voronoi_volume_A3": 12.7, "from_the_nearest_Ni_site_A": 0.85, "Bader_charge_e": -1.47}, "emptiest_Ni_site_before_it_was_emptied": {"height_A": 1.62, "neighbours_A": {"Al": [2.39, 2.42, 2.42, 2.45, 2.45, 2.47, 2.47], "Ni": [2.75, 2.78, 2.86, 2.86, 2.96]}, "next_atom_beyond_those_A": 3.73, "Voronoi_volume_A3": 12.1}, "nearest_atom_to_that_site_now_A": 2.29, "S_to_that_A": 4.82, "over_the_lowest_form_eV": {"r²SCAN": 0.97}}], "main_hops": [{"hop": 1, "between_forms": ["D", "A"], "atoms_that_move_A": [["Al", 2.56], ["S", 2.34], ["Ni", 2.32]], "S_at_the_top": {"height_A": 0.22, "neighbours_A": {"Ni": [2.17, 2.2, 2.21, 2.24], "Al": [2.24, 2.27, 2.34]}, "next_atom_beyond_those_A": 3.21, "Voronoi_volume_A3": 11.2, "Bader_charge_e": -1.65}, "top_over_its_two_ends_eV": {"r²SCAN": [0.49, 1.34]}, "top_over_the_lowest_form_eV": {"r²SCAN": 1.34}}, {"hop": 2, "between_forms": ["B", "F"], "atoms_that_move_A": [["Ni", 2.79], ["S", 1.33]], "S_at_the_top": {"height_A": 0.44, "neighbours_A": {"Ni": [2.1, 2.18], "Al": [2.25, 2.29, 2.32]}, "next_atom_beyond_those_A": 2.92, "Voronoi_volume_A3": 13.2, "Bader_charge_e": -1.62}, "top_over_its_two_ends_eV": {"r²SCAN": [1.28, 1.08]}, "top_over_the_lowest_form_eV": {"r²SCAN": 2.05}}, {"hop": 3, "between_forms": ["one that isn't listed", "E"], "atoms_that_move_A": [["Ni", 2.98]], "Ni_at_the_top": {"height_A": 2.1, "neighbours_A": {"S": [2.22], "Al": [2.29, 2.34, 2.35]}, "next_atom_beyond_those_A": 2.61, "Voronoi_volume_A3": 14.5}, "top_over_the_lowest_form_eV": {"r²SCAN": 2.53}}, {"hop": 4, "between_forms": ["E", "C"], "atoms_that_move_A": [["Ni", 2.76]], "Ni_at_the_top": {"height_A": 1.31, "neighbours_A": {"Al": [2.22, 2.29, 2.4, 2.44], "S": [2.28]}, "next_atom_beyond_those_A": 2.81, "Voronoi_volume_A3": 14.5, "Bader_charge_e": -1.27}, "top_over_its_two_ends_eV": {"r²SCAN": [1.62, 1.76]}, "top_over_the_lowest_form_eV": {"r²SCAN": 2.57}}], "lowest_route_along_[001]": {"hops_in_a_repeat": 7, "repeat_A": {"[001]": 2.86, "[1-20]": 0.0}, "highest_hop": 1, "migration_barrier_eV": {"r²SCAN": 1.34, "PBEsol": 1.37, "RPBE": 1.28}}, "lowest_route_along_[1-20]": {"hops_in_a_repeat": 14, "repeat_A": {"[001]": 2.86, "[1-20]": 6.4}, "highest_hop": 4, "migration_barrier_eV": {"r²SCAN": 2.57, "PBEsol": 2.5, "RPBE": 2.2}}}], "result": {"in the perfect crystal": {"migration_barrier_eV": {"r²SCAN": 2.67, "PBEsol": 2.5, "RPBE": 2.31}}, "along [001]": {"migration_barrier_eV": {"r²SCAN": 1.34, "PBEsol": 1.37, "RPBE": 1.28}}, "along [1-20]": {"migration_barrier_eV": {"r²SCAN": 2.57, "PBEsol": 2.5, "RPBE": 2.2}}, "segregation_energy_eV_negative_if_bound": {"r²SCAN": -1.78, "PBEsol": -1.64, "RPBE": -1.5}, "easiest_top_over_the_lowest_state_in_the_perfect_crystal_eV": {"r²SCAN": -0.44, "PBEsol": -0.28, "RPBE": -0.22}, "easiest_direction_less_the_perfect_crystal_eV": {"r²SCAN": -1.33, "PBEsol": -1.13, "RPBE": -1.03}, "agreement": "The methods agree on the sign. In r²SCAN, PBEsol and RPBE the migration barrier is lower along the boundary. They span 0.30 eV, or 23% of the largest.", "with_the_segregation_energy_counted": {"about": "That difference plus the segregation energy is the change in the activation energy of the flux that this defect carries, while it's dilute and in equilibrium with the perfect crystal. A strongly bound one soon fills its sites, and then gains less. Another defect may carry more.", "easiest_direction_less_the_perfect_crystal_eV": {"r²SCAN": -3.11, "PBEsol": -2.78, "RPBE": -2.53}, "agreement": "The methods agree on the sign. In r²SCAN, PBEsol and RPBE that flux has a lower activation energy along the boundary. They span 0.58 eV, or 19% of the largest."}, "log10_rates": {"about": "The common logarithm of (kT/h) exp(−E/kT), per second, with that migration barrier as E. The prefactor is assumed, and entropies and correlation are left out, so it may be off by a few powers of ten. It's for a defect that is already there.", "at_100_C": {"easiest direction": {"r²SCAN": -5.2, "PBEsol": -5.6, "RPBE": -4.4, "spread": 1.2}, "perfect crystal": {"r²SCAN": -23.2, "PBEsol": -20.9, "RPBE": -18.3, "spread": 4.9}}, "at_400_C": {"easiest direction": {"r²SCAN": 3.1, "PBEsol": 2.9, "RPBE": 3.6, "spread": 0.7}, "perfect crystal": {"r²SCAN": -6.8, "PBEsol": -5.6, "RPBE": -4.1, "spread": 2.7}}}}, "structures": {"of": "S in place of Ni, with one Ni vacancy, at the boundary, relaxed in r²SCAN", "cell_A": [[5.7275, 6.4036, 0.0], [-5.7275, 6.4036, 0.0], [0.0, 0.0, 28.8485]], "boundary_at_z_A": 14.42, "symbols": "Al Al Al Al Al Al Al Al Al Al Al Al Ni Ni Ni Ni Ni Ni Ni Ni Ni Ni Ni Ni Al Al Al Al Al Al Al Al Al Al Al Al Al Al Al Al Al Al Al Al Al Al Al Al Al Al Al Al Al Al Al Al Al Al Al Al Al Al Al Al Al Al Al Al Al Al Al Al Al Al Al Al Al Al Al Al Al Al Al Al Al Al Al Al Al Al Al Al Al Al Al Al Al Al Al Al Ni Ni Ni Ni Ni Ni Ni Ni Ni Ni Ni Ni Ni Ni Ni Ni Ni Ni Ni Ni Ni Ni Ni Ni Ni Ni Ni Ni Ni Ni Ni Ni Ni Ni Ni Ni Ni Ni Ni Ni Ni Ni Ni Ni Ni Ni Ni Ni Ni Ni Ni Ni Ni Ni Ni Ni Ni Ni Ni Ni Ni Ni Ni Ni Ni Ni Ni Ni Ni Ni Ni Ni Ni Ni S", "lowest_form_A": [[-2.15, 10.8, 0.75], [-2.15, 8.12, 1.89], [-0.72, 8.63, 28.1], [0.72, 4.4, 0.75], [0.72, 1.72, 1.89], [2.15, 2.23, 28.1], [0.72, 10.8, 0.75], [0.72, 8.12, 1.89], [2.15, 8.63, 28.1], [3.58, 10.8, 0.75], [3.58, 8.12, 1.89], [5.01, 8.63, 28.1], [-0.72, 12.58, 1.6], [-2.15, 10.45, 27.23], [-2.15, 6.72, 28.5], [2.15, 6.18, 1.6], [0.72, 4.04, 27.23], [0.72, 0.32, 28.5], [2.15, 12.58, 1.6], [0.72, 10.45, 27.23], [0.72, 6.72, 28.5], [5.01, 12.58, 1.6], [3.58, 10.45, 27.23], [3.58, 6.72, 28.5], [-2.16, 11.94, 3.39], [-2.17, 9.4, 4.58], [-2.18, 6.84, 5.87], [-2.19, 10.67, 7.16], [-2.2, 8.12, 8.44], [-2.2, 11.97, 9.72], [-2.23, 9.4, 10.97], [-2.21, 6.85, 12.32], [-2.25, 10.61, 13.63], [-0.64, 8.45, 15.19], [-0.67, 11.0, 16.57], [-0.66, 7.28, 17.85], [-0.67, 9.79, 19.05], [-0.68, 12.36, 20.31], [-0.69, 8.52, 21.6], [-0.69, 11.07, 22.87], [-0.69, 7.24, 24.17], [-0.7, 9.79, 25.39], [-0.71, 12.37, 26.73], [0.71, 5.54, 3.39], [0.7, 2.99, 4.58], [0.69, 0.43, 5.87], [0.68, 4.27, 7.17], [0.67, 1.72, 8.44], [0.67, 5.58, 9.73], [0.67, 3.02, 10.96], [0.62, 0.42, 12.32], [0.65, 4.17, 13.65], [2.22, 2.01, 15.2], [2.19, 4.68, 16.31], [2.15, 0.82, 17.75], [2.18, 3.41, 19.01], [2.19, 5.96, 20.3], [2.17, 2.12, 21.59], [2.17, 4.67, 22.86], [2.17, 0.83, 24.17], [2.16, 3.39, 25.4], [2.15, 5.97, 26.73], [0.7, 11.94, 3.39], [0.7, 9.4, 4.58], [0.69, 6.84, 5.87], [0.68, 10.68, 7.16], [0.68, 8.12, 8.44], [0.66, 11.97, 9.72], [0.67, 9.4, 10.96], [0.65, 6.87, 12.29], [0.69, 10.54, 13.54], [2.22, 8.41, 15.16], [2.23, 11.11, 16.36], [2.22, 7.24, 17.79], [2.23, 9.79, 19.02], [2.2, 12.37, 20.32], [2.2, 8.52, 21.6], [2.18, 11.07, 22.87], [2.17, 7.24, 24.17], [2.16, 9.79, 25.4], [2.15, 12.37, 26.73], [3.57, 11.94, 3.39], [3.56, 9.4, 4.58], [3.55, 6.84, 5.87], [3.55, 10.68, 7.17], [3.54, 8.13, 8.44], [3.52, 11.98, 9.73], [3.51, 9.44, 10.95], [3.56, 6.81, 12.38], [3.52, 10.61, 13.66], [5.06, 8.5, 15.14], [5.07, 11.1, 16.33], [5.09, 7.22, 17.77], [5.05, 9.8, 19.01], [5.05, 12.38, 20.3], [5.05, 8.52, 21.59], [5.04, 11.07, 22.86], [5.03, 7.23, 24.17], [5.02, 9.8, 25.4], [5.02, 12.37, 26.73], [-0.72, 10.02, 2.64], [-0.73, 7.52, 3.92], [-0.74, 11.29, 5.26], [-0.75, 8.74, 6.5], [-0.76, 12.61, 7.8], [-0.77, 10.05, 9.08], [-0.78, 7.48, 10.38], [-0.8, 11.28, 11.6], [-0.8, 8.83, 12.83], [-2.04, 6.65, 16.05], [-2.15, 9.15, 17.1], [-2.1, 11.7, 18.36], [-2.13, 7.91, 19.68], [-2.12, 10.46, 20.93], [-2.12, 6.59, 22.24], [-2.13, 9.13, 23.51], [-2.13, 11.72, 24.8], [-2.14, 7.91, 26.11], [2.14, 3.62, 2.64], [2.13, 1.12, 3.92], [2.12, 4.89, 5.26], [2.11, 2.33, 6.49], [2.11, 6.21, 7.8], [2.1, 3.67, 9.08], [2.08, 1.07, 10.38], [2.11, 4.92, 11.68], [2.03, 2.32, 12.83], [2.02, 6.08, 14.08], [0.75, 2.79, 17.05], [0.76, 5.28, 18.35], [0.76, 1.48, 19.64], [0.75, 4.06, 20.92], [0.74, 0.18, 22.25], [0.74, 2.73, 23.52], [0.73, 5.32, 24.8], [0.73, 1.5, 26.11], [2.14, 10.02, 2.64], [2.13, 7.52, 3.92], [2.12, 11.3, 5.26], [2.12, 8.74, 6.49], [2.1, 12.61, 7.8], [2.1, 10.07, 9.07], [2.12, 7.48, 10.38], [2.06, 11.33, 11.68], [2.15, 8.73, 12.8], [2.13, 12.51, 14.17], [0.73, 6.65, 16.04], [0.83, 9.2, 17.08], [0.8, 11.66, 18.42], [0.78, 7.91, 19.69], [0.76, 10.45, 20.94], [0.75, 6.6, 22.24], [0.74, 9.14, 23.5], [0.73, 11.72, 24.8], [0.73, 7.91, 26.1], [5.0, 10.02, 2.64], [5.0, 7.52, 3.92], [4.99, 11.3, 5.26], [4.98, 8.74, 6.49], [4.97, 12.62, 7.8], [4.97, 10.07, 9.08], [4.94, 7.47, 10.41], [4.96, 11.32, 11.67], [4.94, 8.83, 12.76], [4.98, 12.5, 14.08], [3.64, 6.58, 15.93], [3.68, 9.13, 17.05], [3.62, 11.7, 18.36], [3.64, 7.89, 19.68], [3.63, 10.46, 20.92], [3.61, 6.58, 22.24], [3.61, 9.13, 23.52], [3.6, 11.73, 24.8], [3.59, 7.91, 26.11], [-0.03, 12.43, 14.87]], "top_of_the_easiest_route_A": [[-2.15, 10.8, 0.75], [-2.15, 8.12, 1.89], [-0.72, 8.63, 28.1], [0.72, 4.4, 0.75], [0.72, 1.72, 1.89], [2.15, 2.23, 28.1], [0.72, 10.8, 0.75], [0.72, 8.12, 1.89], [2.15, 8.63, 28.1], [3.58, 10.8, 0.75], [3.58, 8.12, 1.89], [5.01, 8.63, 28.1], [-0.72, 12.58, 1.6], [-2.15, 10.45, 27.23], [-2.15, 6.72, 28.5], [2.15, 6.18, 1.6], [0.72, 4.04, 27.23], [0.72, 0.32, 28.5], [2.15, 12.58, 1.6], [0.72, 10.45, 27.23], [0.72, 6.72, 28.5], [5.01, 12.58, 1.6], [3.58, 10.45, 27.23], [3.58, 6.72, 28.5], [-2.14, 11.93, 3.38], [-2.14, 9.38, 4.57], [-2.14, 6.8, 5.86], [-2.14, 10.63, 7.15], [-2.14, 8.08, 8.4], [-2.12, 11.93, 9.74], [-2.13, 9.39, 10.92], [-2.12, 6.66, 12.08], [-2.09, 10.83, 13.77], [-0.54, 8.66, 15.37], [-0.72, 11.21, 16.37], [-0.8, 7.3, 17.75], [-0.75, 9.86, 19.02], [-0.72, 12.4, 20.3], [-0.75, 8.56, 21.58], [-0.74, 11.1, 22.86], [-0.73, 7.26, 24.16], [-0.72, 9.81, 25.39], [-0.72, 12.38, 26.73], [0.72, 5.53, 3.38], [0.72, 2.97, 4.57], [0.72, 0.4, 5.86], [0.72, 4.23, 7.16], [0.73, 1.67, 8.42], [0.74, 5.51, 9.73], [0.78, 2.95, 10.97], [0.79, 0.36, 12.26], [0.75, 4.18, 13.64], [1.76, 2.09, 15.28], [2.1, 4.72, 16.33], [2.11, 0.87, 17.72], [2.1, 3.47, 19.03], [2.12, 6.01, 20.3], [2.12, 2.16, 21.57], [2.13, 4.7, 22.86], [2.13, 0.85, 24.16], [2.14, 3.41, 25.39], [2.15, 5.97, 26.73], [0.72, 11.93, 3.38], [0.73, 9.38, 4.57], [0.74, 6.8, 5.86], [0.74, 10.63, 7.16], [0.74, 8.07, 8.42], [0.73, 11.91, 9.72], [0.7, 9.36, 10.97], [0.69, 6.78, 12.23], [0.74, 10.57, 13.67], [2.13, 8.46, 15.2], [2.1, 11.2, 16.32], [2.14, 7.31, 17.84], [2.15, 9.84, 19.06], [2.13, 12.42, 20.3], [2.13, 8.55, 21.59], [2.13, 11.11, 22.87], [2.14, 7.26, 24.16], [2.14, 9.81, 25.39], [2.14, 12.38, 26.73], [3.58, 11.93, 3.38], [3.59, 9.38, 4.58], [3.59, 6.8, 5.87], [3.6, 10.62, 7.17], [3.61, 8.07, 8.44], [3.6, 11.89, 9.68], [3.62, 9.32, 11.02], [3.64, 6.84, 12.4], [3.6, 10.45, 13.64], [4.86, 8.45, 15.23], [4.96, 11.19, 16.32], [5.01, 7.26, 17.73], [4.96, 9.86, 19.04], [4.97, 12.42, 20.29], [5.01, 8.56, 21.59], [5.0, 11.11, 22.87], [5.0, 7.26, 24.16], [5.01, 9.81, 25.39], [5.01, 12.38, 26.73], [-0.71, 10.01, 2.64], [-0.7, 7.51, 3.92], [-0.7, 11.26, 5.25], [-0.7, 8.7, 6.47], [-0.7, 12.55, 7.8], [-0.7, 10.01, 9.04], [-0.71, 7.45, 10.31], [-0.71, 11.28, 11.7], [-0.79, 8.81, 12.86], [-2.23, 9.28, 17.13], [-2.16, 11.75, 18.36], [-2.19, 7.94, 19.63], [-2.17, 10.51, 20.92], [-2.17, 6.63, 22.24], [-2.17, 9.16, 23.5], [-2.16, 11.74, 24.8], [-2.15, 7.92, 26.11], [2.15, 3.61, 2.64], [2.15, 1.1, 3.92], [2.16, 4.86, 5.25], [2.15, 2.3, 6.47], [2.17, 6.15, 7.8], [2.16, 3.62, 9.06], [2.17, 1.03, 10.32], [2.22, 4.89, 11.7], [2.25, 2.4, 12.85], [2.02, 6.17, 14.07], [-0.47, -0.18, 14.22], [0.64, 2.85, 17.14], [0.65, 5.34, 18.35], [0.69, 1.52, 19.62], [0.68, 4.12, 20.92], [0.7, 0.22, 22.24], [0.71, 2.76, 23.51], [0.71, 5.34, 24.8], [0.71, 1.52, 26.1], [2.15, 10.01, 2.64], [2.16, 7.5, 3.92], [2.16, 11.27, 5.26], [2.17, 8.7, 6.49], [2.16, 12.56, 7.78], [2.17, 9.99, 9.09], [2.17, 7.44, 10.38], [2.16, 11.19, 11.66], [2.08, 8.69, 12.82], [2.2, 12.37, 14.17], [0.73, 6.69, 16.06], [0.76, 9.28, 17.17], [0.73, 11.72, 18.36], [0.67, 7.94, 19.67], [0.7, 10.5, 20.93], [0.69, 6.63, 22.23], [0.7, 9.16, 23.5], [0.71, 11.74, 24.8], [0.71, 7.92, 26.11], [5.01, 10.01, 2.64], [5.02, 7.5, 3.92], [5.02, 11.27, 5.26], [5.02, 8.7, 6.49], [5.03, 12.57, 7.79], [5.04, 10.0, 9.1], [5.05, 7.42, 10.4], [5.04, 11.19, 11.67], [5.17, 8.68, 12.88], [4.99, 12.38, 14.12], [3.49, 6.63, 16.0], [3.56, 9.26, 17.09], [3.52, 11.74, 18.33], [3.59, 7.92, 19.68], [3.56, 10.5, 20.96], [3.57, 6.62, 22.23], [3.57, 9.16, 23.51], [3.57, 11.74, 24.8], [3.58, 7.92, 26.1], [-2.15, 7.65, 14.2]]}, "notes_on_the_results": {"doubts": ["For S in place of Ni, with one Ni vacancy, at the boundary: its route along [001] passes a form with an atom on another element's site, and such routes weren't sought systematically.", "For S in place of Ni, with one Ni vacancy, at the boundary: its highest hop along [001] moves 3 atoms at once, by 7.2 Å in all, in a cell only 8.6 Å wide, so its barrier may depend on that width."]}, "run_times": ["search for forms and paths on the learned potential PET-MAD, 2 runs (127 to 175 atoms): 33 to 5,252 s each on 16 vCPUs (AMD EPYC 9755, Intel Xeon).", "r²SCAN relaxations of forms, paths and saddles in the DFT code, 74 runs (127 to 175 atoms): 77 to 3,511 s each on 8 vCPUs (AMD EPYC, AMD EPYC 9755, AMD EPYC 9845, Intel Xeon, Intel Xeon 6975P-C).", "search for forms and paths on the learned potential PET-MAD, 20 runs (127 to 175 atoms): 2 to 2,497 s each on 8 vCPUs (AMD EPYC, AMD EPYC 9755, Intel Xeon).", "r²SCAN single point, with a search for lower electronic states, in the DFT code, 14 runs (127 to 175 atoms): 35 to 80 s each on one H100.", "PBEsol stresses of the perfect crystal, for its lattice, in the DFT code (2 atoms): 5 s on 16 vCPUs (AMD EPYC).", "PBEsol single point, with a search for lower electronic states, in the DFT code, 6 runs (127 to 175 atoms): 23 to 39 s each on one H100.", "RPBE stresses of the perfect crystal, for its lattice, in the DFT code (2 atoms): 7 s on 16 vCPUs (AMD EPYC).", "RPBE single point, with a search for lower electronic states, in the DFT code, 7 runs (127 to 175 atoms): 18 to 37 s each on one H100.", "r²SCAN single point, with a search for lower electronic states, in the DFT code, 2 runs (128 to 176 atoms): 32 to 52 s each on one H200.", "PBEsol single point, with a search for lower electronic states, in the DFT code, 2 runs (128 to 176 atoms): 24 to 26 s each on one H200.", "RPBE single point, with a search for lower electronic states, in the DFT code (176 atoms): 27 s on one H200.", "r²SCAN relaxations of forms, paths and saddles in the DFT code, 2 runs (127 atoms): 9 to 20 s each on one H100.", "force constants on the learned potential PET-MAD, from which DFT's optimiser starts (127 atoms): 69 s on 8 vCPUs (AMD EPYC 9755)."]}